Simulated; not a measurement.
{"formula": "Pd6AlGe", "space_group": "P4/mmm", "property": "orbital make-up of the electronic states", "method": {"name": "r²SCAN, with Löwdin's projections of the states", "program": "our DFT code", "known_error": "In our tests on 61 crystals, our DFT code and VASP agreed within 0.05 eV on a centre and 1 point on a share nine times in ten, but another choice of orbitals often changes a share by 10 to 60% of itself, and typically moves a centre by 0.1 eV, or by 0.3 for an early metal's d and 0.7 for a metal's p."}, "notes": ["Our DFT code projects the states on free atoms' orbitals, made orthogonal by Löwdin's method, and our own script averages over energy, so counts and shares are approximate.", "A shell's centre is the mean energy of the middle 80% of its filled states, over all its element's atoms, and its marks are the means around their 10% and 90% points. Its count includes its share of the bonds, so a formally empty shell has one too.", "Energies are from the Fermi level, and states are counted down to −12 eV, or −17 for Al 3p, Ge 4s and Ge 4p. A shell may have gaps between its marks, so its centre is a mean and needn't be a level. Weight in a distant band can pull a mark far out, and the centre too.", "Densities of states are of both spins, and are converged to about 5%, except beside narrow peaks and in dips. Those at the Fermi level are averaged over about 0.1 eV, so beside a steep edge they take in its tail.", "The rest of the states lies in shells that aren't named, such as most elements' outer s, or in no orbital, as between the atoms. Most metals' empty p shells aren't projected on, so their neighbours' counts and shares take in part of that weight."], "values": {"filled_shells": {"Pd 4d": {"electrons_per_atom": 9.3, "centre_eV": -2.82, "lower_mark_eV": -4.9, "upper_mark_eV": -0.9}, "Al 3p": {"electrons_per_atom": 1.9, "centre_eV": -3.9, "lower_mark_eV": -5.9, "upper_mark_eV": -1.4}, "Ge 4s": {"electrons_per_atom": 1.5, "centre_eV": -8.29, "lower_mark_eV": -10.3, "upper_mark_eV": -0.9}, "Ge 4p": {"electrons_per_atom": 2.5, "centre_eV": -4.33, "lower_mark_eV": -5.9, "upper_mark_eV": -1.4}}, "states_at_the_fermi_level_per_eV_per_atom": 0.69, "mean_states_per_eV_per_atom_in_ranges_from_the_fermi_level": {"−1.5 to 0 eV": 1.16, "−0.3 to 0 eV": 0.9, "0 to 0.3 eV": 0.4, "0 to 1.5 eV": 0.3}, "shares_at_the_fermi_level_percent": {"Pd 4d": 77, "Ge 4p": 6, "Al 3p": 3, "Ge 4s": 1, "the rest": 13}, "states_at_the_fermi_level_per_eV_per_atom_of_its_element": {"Pd 4d": 0.7, "Al 3p": 0.16, "Ge 4s": 0.059, "Ge 4p": 0.32}}, "structure": {"cell": {"a": 3.879, "c": 7.786}, "sites": [["Pd", "1a", 0, 0, 0], ["Pd", "1b", 0, 0, 0.5], ["Pd", "4i", 0, 0.5, 0.248], ["Al", "1c", 0.5, 0.5, 0], ["Ge", "1d", 0.5, 0.5, 0.5]], "relaxed_in": "r²SCAN", "starting_structure": "a guess, made by putting other elements into another crystal's structure, and relaxing or resizing it with learned potentials"}, "ground_state": {"method": "r²SCAN", "program": "our DFT code", "energy_above_hull_meV_per_atom": 69, "magnetic_order": "none"}, "notes_on_the_results": {"notes": ["Within 1.5 eV of the Fermi level the density of states, per eV and atom and averaged over about 0.1 eV, is highest (1.85) at −1.30 eV. Within 1.5 eV of the Fermi level it is lowest (0.099) at +0.50 eV."]}, "run_times": {"this_property": ["Our DFT code, r²SCAN single point with density of states (8 atoms, 405 k-points, 2,601-point k-mesh for the density of states): 13 s on 16 vCPUs (Intel Xeon)."]}}